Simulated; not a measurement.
{"subject": "a clean grain boundary", "material": "Si (diamond)", "boundary": "Σ43 (761)[-111] symmetric tilt boundary", "method": "Plane-wave PAW DFT in our DFT code, at 0 K, without vibrations or spin–orbit coupling. The cell is a periodic bicrystal of 208 atoms, with two equivalent boundaries about 15 Å apart. r²SCAN relaxed its atoms (to 0.01 eV/Å, from a shaken start in place of the program's test for saddles) and its third vector, with the other two held at r²SCAN's bulk lattice. The boundary's energy is the bicrystal's excess over the perfect crystal, on the same k-points in the plane. The work of separation is the energy to part one boundary into two faces in the same repeat, so it has no plastic work and no larger reconstruction. The faces are as the cut leaves them, and may keep part of the boundary. r²SCAN relaxed the faces on a coarser mesh, and their energy is on the bicrystal's. The values in HSE06 and PBEsol are single points on r²SCAN's structures, scaled evenly to each method's own bulk volume. The bicrystal's mesh has 4 k-points (3 in HSE06), a Gaussian smearing of 0.01 eV is extrapolated to none, and the smooth cutoff's middle is 450 eV in r²SCAN, 300 eV in HSE06 and 450 eV in PBEsol. The search for lower electronic states was on for these energies.", "search": "Potentials only proposed the structures. 2,595 trials, many with annealing, varied the grains' slide and the boundary's number of atoms, in one coincidence cell alone. Most ran on Tersoff's and Kumagai's potentials for silicon, scaled to this lattice, and the learned potential PET-MAD ranked the best. The first two searches, which were independent, ended on the same energy. r²SCAN relaxed 2 candidates, and this is the lowest that ended soundly, or the simplest within 0.003 J/m² plus 0.7% of it. The cut is the weakest that the potential found among 136 flat and wavy ones, with the two weakest compared in r²SCAN.", "lab_check": "Our energies of semiconductors' boundaries have no lab check, as we found no usable measurement in Si or Ge.", "our_tests": "These are of samples from all our crystals. Of 62 boundaries searched again, about three times as long and from other seeds, 4 fell by 3 to 5% in energy and no other by over 1%. In 30, grains 1.7 times as thick changed the energy by 1.3% on average (at most 6.5%), and the excess volume by 0.03 Å (10% of its mean). Relaxing 13 again, with no symmetry and the program's own tolerances and test for saddles, left 12 within 0.5%, while one grain of the other transformed. On six, VASP's r²SCAN was within 3% of our DFT code's in the work of separation, and in the energy within 4%, or 0.003 J/m² for a twin of 0.02.", "doubts": ["Its work of separation is an upper bound, as a larger repeat or a further search may find a weaker cut.", "Some of these results are doubtful; see the notes after them."], "geometry": {"relation": "The upper grain is the lower one turned by 180° about the boundary's normal.", "disorientation_deg": 15.2, "lower_grain's_directions": {"x": "[-111]", "y": "[5 -8 13]"}, "r²SCAN_lattice_constants_A": [5.444, 5.444, 5.444], "in_series": ["symmetric tilt about [-111], at 15.2° (the tilt angle, which is 0° on (110))"]}, "boundary_energy_J_m2": {"r²SCAN": 0.589, "HSE06": 0.585, "PBEsol": 0.509}, "work_of_separation_J_m2": {"r²SCAN": 2.86, "HSE06": 2.88, "PBEsol": 2.67}, "agreement": "The methods agree on the sign of the boundary's energy, and span 14% of r²SCAN's value. The methods agree on the sign of the work of separation, and span 7% of r²SCAN's value.", "r²SCAN_plain_faces": {"about": "r²SCAN relaxed the perfect crystal's slab, 14 Å thick or more and in its smallest repeat, at the flat cut on this plane that the potential found weakest. Where the grains' planes differ, it's the mean of their two slabs. The work to those faces is the work of that cleaving less the boundary's energy.", "work_of_cleaving_the_perfect_crystal_J_m2": 3.42, "work_of_separation_to_those_faces_J_m2": 2.83}, "r²SCAN_form": {"about": "A bond joins atoms within 2.95 Å. An atom is disturbed if its nearest shells, of twelve or more atoms, lie, as a root mean square, over a tenth of the shortest bond from their places in either grain. A hole's radius is the distance from its middle to the nearest nucleus. Counts are for one boundary.", "excess_volume_A3_per_A2": 0.01, "repeat_in_coincidence_cells": 1, "repeat's_area_A2": 137.4, "the_boundary's_plane_is": "no mirror or glide plane", "disturbed_atoms_per_nm2": 30.6, "net_bonds_missing_per_nm2": 0.0, "bonds_cut_in_separation_per_nm2": 10.2, "shortest_distances_A": {"bicrystal": {"Si–Si": 2.28}, "bulk": {"Si–Si": 2.36}}, "roomiest_hole's_radius_A": {"bicrystal": 2.69, "bulk": 2.36}}, "r²SCAN_sites": {"about": "The 12 most disturbed of the boundary's unlike sites, and then the bulk's.", "columns": ["element", "height_over_the_boundary_A", "in_each_repeat", "bonds", "shortest_bond_A", "mean_bond_A", "voronoi_volume_A3"], "rows": [["Si", -0.25, 1, 4, 2.31, 2.34, 20.5], ["Si", -0.5, 1, 4, 2.3, 2.33, 20.2], ["Si", 1.8, 1, 4, 2.3, 2.33, 20.7], ["Si", -0.55, 1, 4, 2.32, 2.35, 20.7], ["Si", 1.64, 1, 4, 2.31, 2.35, 20.7], ["Si", -1.01, 1, 4, 2.28, 2.3, 18.2], ["Si", 1.87, 1, 4, 2.35, 2.37, 21.6], ["Si", 0.5, 1, 4, 2.29, 2.32, 19.4], ["Si", 0.66, 1, 4, 2.28, 2.29, 18.2], ["Si", 2.29, 1, 4, 2.29, 2.32, 18.8], ["Si", 0.73, 1, 4, 2.39, 2.47, 23.9], ["Si", -2.37, 1, 4, 2.31, 2.33, 20.0], ["Si", "bulk", null, 4, 2.36, 2.36, 20.2]]}, "band_edges_eV": {"about": "The bicrystal's levels are of its sampled k-points alone, which can miss their extremes by tenths of an eV, and a level within about 0.05 eV of an edge can't be told from it. The grains' edges are the perfect crystal's, aligned by the potentials at the atoms in their middles, and where the grains differ, the edge nearer to midgap is taken, and their offset alone narrows the cell's gap. A level beyond its edge, or a gap wider than the crystal's, comes from that sampling or the thin grains, and means only that no level was found in the gap there.", "r²SCAN": {"gap": 0.91, "the_perfect_crystal's_gap": 0.8, "highest_filled_level_over_the_valence_edge": -0.01, "lowest_empty_level_over_the_conduction_edge": 0.1}, "HSE06": {"gap": 1.33, "the_perfect_crystal's_gap": 1.14, "highest_filled_level_over_the_valence_edge": 0.01, "lowest_empty_level_over_the_conduction_edge": 0.19}, "PBEsol": {"gap": 0.63, "the_perfect_crystal's_gap": 0.5, "highest_filled_level_over_the_valence_edge": -0.02, "lowest_empty_level_over_the_conduction_edge": 0.11}}, "r²SCAN_other_forms": [{"repeat_in_coincidence_cells": 1, "boundary_energy_J_m2": 0.688, "excess_volume_A3_per_A2": -0.04}], "r²SCAN_structure": {"about": "The relaxed bicrystal, in Cartesian Å. One boundary lies at z = 15.27, and the other at about 0.", "cell": [[9.43, 0.0, 0.0], [3.143, 14.575, 0.0], [0.0, 0.0, 30.543]], "atoms": ["Si 10.52 10.89 0.50", "Si 8.25 11.16 0.66", "Si 7.39 13.28 0.68", "Si 5.06 13.29 0.68", "Si 8.22 0.85 0.69", "Si 1.14 0.89 0.69", "Si 7.45 3.09 0.70", "Si 5.09 3.06 0.70", "Si 4.35 5.33 0.73", "Si 1.96 5.20 0.89", "Si 10.67 7.34 1.64", "Si 8.33 7.59 1.80", "Si 5.18 9.79 1.87", "Si 7.51 9.73 2.29", "Si 11.43 11.86 2.41", "Si 4.35 11.92 2.41", "Si 10.62 14.10 2.51", "Si 8.27 14.20 2.60", "Si 4.34 1.83 2.64", "Si 1.98 1.76 2.70", "Si 8.26 3.95 2.80", "Si 1.21 3.96 2.81", "Si 5.06 6.14 2.99", "Si 7.40 6.09 3.27", "Si 4.37 8.34 3.53", "Si 2.04 8.33 3.64", "Si 10.63 10.51 4.12", "Si 8.29 10.62 4.25", "Si 7.49 12.83 4.37", "Si 5.14 12.80 4.40", "Si 1.20 0.43 4.50", "Si 8.27 0.41 4.53", "Si 7.49 2.63 4.65", "Si 5.12 2.66 4.69", "Si 4.32 4.86 4.87", "Si 1.96 4.82 4.90", "Si 8.24 6.99 5.34", "Si 10.62 6.99 5.36", "Si 5.14 9.19 5.64", "Si 7.48 9.17 5.86", "Si 4.35 11.38 6.09", "Si 11.43 11.39 6.14", "Si 10.63 13.62 6.31", "Si 8.28 13.66 6.38", "Si 4.34 1.31 6.49", "Si 1.98 1.28 6.53", "Si 1.19 3.49 6.70", "Si 8.26 3.48 6.72", "Si 5.13 5.70 6.95", "Si 7.49 5.67 7.12", "Si 4.34 7.87 7.41", "Si 1.98 7.85 7.44", "Si 10.63 10.03 7.89", "Si 8.27 10.03 7.91", "Si 7.48 12.24 8.11", "Si 5.13 12.23 8.13", "Si 4.33 14.45 8.26", "Si 11.40 14.47 8.35", "Si 7.47 2.13 8.50", "Si 5.11 2.14 8.52", "Si 4.34 4.36 8.72", "Si 1.98 4.36 8.73", "Si 8.28 6.53 9.21", "Si 10.64 6.54 9.22", "Si 5.14 8.72 9.49", "Si 7.50 8.70 9.69", "Si 4.34 10.89 9.91", "Si 11.41 10.88 9.97", "Si 10.62 13.09 10.12", "Si 8.26 13.08 10.15", "Si 4.32 0.72 10.24", "Si 1.97 0.71 10.29", "Si 1.17 2.92 10.39", "Si 8.25 2.99 10.53", "Si 5.14 5.24 10.75", "Si 7.47 5.20 10.97", "Si 4.38 7.43 11.28", "Si 2.02 7.40 11.31", "Si 8.27 9.55 11.81", "Si 10.64 9.56 11.82", "Si 7.47 11.76 11.97", "Si 5.11 11.73 11.99", "Si 4.33 13.94 12.07", "Si 11.40 13.93 12.16", "Si 7.46 1.58 12.23", "Si 5.11 1.58 12.23", "Si 4.32 3.78 12.35", "Si 1.96 3.80 12.37", "Si 10.56 5.94 12.90", "Si 8.25 6.12 13.07", "Si 5.15 8.32 13.38", "Si 7.51 8.31 13.71", "Si 4.34 10.49 13.90", "Si 11.40 10.36 13.99", "Si 8.27 12.64 14.01", "Si 10.63 12.62 14.02", "Si 4.35 0.28 14.04", "Si 2.01 0.26 14.05", "Si 1.20 2.43 14.06", "Si 8.30 2.51 14.17", "Si 5.27 4.64 14.26", "Si 7.55 4.65 14.72", "Si 4.31 6.67 14.77", "Si 2.06 5.93 15.02", "Si 2.05 3.68 15.77", "Si 4.33 3.42 15.93", "Si 5.18 1.29 15.95", "Si 7.51 1.29 15.96", "Si 4.35 13.72 15.96", "Si 11.43 13.68 15.96", "Si 5.12 11.48 15.97", "Si 7.48 11.52 15.98", "Si 8.23 9.24 16.00", "Si 10.61 9.38 16.16", "Si 1.90 7.24 16.91", "Si 4.24 6.98 17.07", "Si 7.39 4.78 17.14", "Si 5.07 4.84 17.56", "Si 1.15 2.72 17.68", "Si 8.23 2.66 17.69", "Si 1.95 0.48 17.78", "Si 4.30 0.38 17.87", "Si 8.23 12.74 17.91", "Si 10.60 12.82 17.97", "Si 4.32 10.63 18.08", "Si 11.37 10.61 18.08", "Si 7.51 8.44 18.26", "Si 5.18 8.48 18.54", "Si 8.21 6.24 18.80", "Si 10.54 6.25 18.91", "Si 1.94 4.07 19.39", "Si 4.28 3.95 19.52", "Si 5.08 1.75 19.64", "Si 7.43 1.78 19.67", "Si 11.38 14.15 19.77", "Si 4.30 14.17 19.80", "Si 5.09 11.94 19.92", "Si 7.45 11.91 19.96", "Si 8.25 9.72 20.14", "Si 10.61 9.76 20.17", "Si 4.33 7.58 20.61", "Si 1.96 7.58 20.63", "Si 7.43 5.38 20.91", "Si 5.09 5.40 21.13", "Si 8.22 3.20 21.36", "Si 1.14 3.18 21.41", "Si 1.94 0.96 21.58", "Si 4.30 0.91 21.65", "Si 8.23 13.27 21.76", "Si 10.59 13.29 21.80", "Si 11.39 11.08 21.97", "Si 4.31 11.09 22.00", "Si 7.45 8.88 22.23", "Si 5.09 8.90 22.39", "Si 8.23 6.71 22.68", "Si 10.60 6.72 22.71", "Si 1.94 4.54 23.16", "Si 4.30 4.55 23.18", "Si 5.09 2.34 23.38", "Si 7.45 2.34 23.40", "Si 8.24 0.13 23.53", "Si 1.17 0.10 23.62", "Si 5.11 12.45 23.77", "Si 7.46 12.43 23.79", "Si 8.23 10.21 23.99", "Si 10.59 10.22 24.01", "Si 4.29 8.04 24.49", "Si 1.93 8.04 24.49", "Si 7.43 5.85 24.76", "Si 5.08 5.87 24.96", "Si 8.23 3.68 25.18", "Si 1.16 3.70 25.24", "Si 1.96 1.48 25.39", "Si 4.32 1.50 25.42", "Si 8.25 13.86 25.51", "Si 10.61 13.86 25.56", "Si 11.40 11.65 25.67", "Si 4.32 11.58 25.80", "Si 7.44 9.34 26.02", "Si 5.10 9.37 26.24", "Si 8.19 7.15 26.55", "Si 10.56 7.17 26.58", "Si 4.30 5.02 27.08", "Si 1.93 5.01 27.09", "Si 5.10 2.82 27.25", "Si 7.47 2.85 27.26", "Si 8.25 0.64 27.34", "Si 1.17 0.65 27.43", "Si 5.11 12.99 27.50", "Si 7.46 12.99 27.50", "Si 8.25 10.79 27.62", "Si 10.61 10.78 27.64", "Si 2.01 8.64 28.17", "Si 4.33 8.45 28.34", "Si 7.43 6.26 28.65", "Si 5.06 6.27 28.98", "Si 8.24 4.09 29.17", "Si 1.17 4.22 29.27", "Si 4.30 1.94 29.29", "Si 1.94 1.96 29.29", "Si 8.22 14.30 29.31", "Si 10.57 14.32 29.32", "Si 11.38 12.15 29.33", "Si 4.27 12.06 29.44", "Si 7.30 9.93 29.53", "Si 5.03 9.93 30.00", "Si 8.26 7.90 30.04", "Si 10.51 8.64 30.29"]}, "notes_on_the_results": {"doubts": ["The grains are distorted even in their middles (an atom's neighbours lie up to 0.14 Å from their places), so the two boundaries interact. ", "Its other forms may differ from it only in their grains' thickness."]}, "run_times": ["search for the boundary's low forms, on Tersoff's potential for silicon (in LAMMPS) and the learned potential PET-MAD: 1,758 s on 16 vCPUs (AMD EPYC).", "search for the boundary's low forms, on Kumagai's potential for silicon (in LAMMPS) and the learned potential PET-MAD: 1,054 s on 16 vCPUs (AMD EPYC).", "r²SCAN relaxation of the bulk, in our DFT code (2 atoms): 4 s on 16 vCPUs (AMD EPYC).", "r²SCAN relaxation of one form of the boundary, with single points of it and of the perfect crystal, in our DFT code, 2 runs (208 atoms): 200 to 222 s each on 16 vCPUs (Intel Xeon).", "r²SCAN single points of the bicrystal and the perfect crystal, in our DFT code, 2 runs (208 atoms): 105 to 359 s each on 32 vCPUs (AMD EPYC, Intel Xeon).", "search for the weakest cut, on the learned potential PET-MAD (208 atoms): 304 s on 16 vCPUs (AMD EPYC).", "r²SCAN relaxation and single point of the cleaved cell, in our DFT code, 2 runs (208 atoms): 218 to 431 s each on 32 vCPUs (AMD EPYC, Intel Xeon).", "HSE06 relaxation of the bulk, in our DFT code (2 atoms): 17 s on 16 vCPUs (AMD EPYC).", "HSE06 single points of the bicrystal and the perfect crystal, in our DFT code (208 atoms): 44 s on one H100.", "HSE06 single point of the cleaved cell, in our DFT code (208 atoms): 71 s on one H100.", "PBEsol relaxation of the bulk, in our DFT code (2 atoms): 4 s on 16 vCPUs (AMD EPYC).", "PBEsol single points of the bicrystal and the perfect crystal, in our DFT code (208 atoms): 441 s on 16 vCPUs (Intel Xeon).", "PBEsol single point of the cleaved cell, in our DFT code (208 atoms): 234 s on 32 vCPUs (AMD EPYC 9755).", "search for the perfect crystal's weakest flat cut, on the learned potential PET-MAD (96 atoms): 46 s on 8 vCPUs (Intel Xeon).", "r²SCAN relaxation and single point of the cleaved cell, in our DFT code (96 atoms): 158 s on 16 vCPUs (AMD EPYC)."]}